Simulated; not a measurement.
{"film": "amorphous In–Zn oxide (In:Zn = 1:2)", "defect": "one added Cl", "method": "Plane-wave PAW DFT in our DFT code, at the one k-point (¼, ¼, ¼) and at the film's own fixed lattice. r²SCAN found the structures, with the middle of a smooth cutoff at 330 eV in the searches and then at 540 eV. HSE06, DD-PBE0 and HISS are single points at those structures, at 510 eV. DD-PBE0 has 1/ε∞ = 0.249 of exact exchange, by the film's calculated ε∞, and HISS is a double range-separated hybrid. An even number of electrons was relaxed without spin, and then tested for a lower magnetic state in r²SCAN, but not in the hybrids. \"HSE06, relaxed\" is no single point, but has each structure converged again in HSE06. At each charge DFT relaxed starting structures about the site. Where a first round of those gave a form of the wanted sort, with an even number of electrons, a learned potential proposed more. The lowest form of that sort was taken, which needn't be the lowest in the cell. Where hops were searched, it then settled, step by step, into any lower minimum that it reaches with its charge kept, either over less than 0.2 eV or, if that minimum is no hop away, by a way no higher than its lowest hop. The film wasn't annealed about it. Only the ion Cl⁻ was searched, between the film's atoms or in the place of an O that it pushes out. The first starts lay within about 3.5 Å of the chosen O, and were followed wherever they relaxed to. A hop moves the defect by over 1.5 Å, or changes which anions are bonded to each other. It keeps its charge all the way, and in r²SCAN has a barrier back of at least 0.15 eV. Ways on which the charge leaves for a band weren't aimed at, and don't count. A move of under 2.5 Å counts only if the ion both loses a metal and gains one. Changing places with an O was hardly searched. A hop may only cross the void that it's in, and leaving that can take several times as much, so the lowest doesn't show how mobile it is. A hop's barrier is r²SCAN's highest saddle over the start, with no zero-point energy or correction for images. Where it has several, those within 0.1 eV of that one were tested too, and some lower ones, as where its prefactor is large. Its rate adds the waiting time over any of them that lengthens the wait by a quarter or more in some method. An untested one may still be the slowest. A rate is along that one way, and counts no time in any minimum but the start. A hop's end may fall further. A single hop may be undone, so these aren't the activation energies of diffusion. Rates are from harmonic transition-state theory with quantum modes and no thermal expansion, times Skodje and Truhlar's tunnelling factor for a parabolic barrier. A prefactor is one saddle's rate divided by exp(−barrier/kT), so it includes the zero-point energy, which the barrier leaves out. Every method's rate has r²SCAN's prefactor, in which any other mode within 15 cm⁻¹ of zero counts as 15. A hop is a site's lowest of its sort in r²SCAN, even where the defect would sooner ionise. A site has no value where none of that sort was converged, and may have none where its search suggests a lower one, so those that have one needn't be typical. Nor has it one in a method in which the hop is shallow, with a filled level at its start or a counted saddle over the conduction edge or within 0.3 eV of it. Of a site's hops that end with the same sort of bonds among anions, only the lowest counts, and none does where a lower way was left unjoined. Two sites that lead to one form and hop count once. Each quantity is over the sites that have it in all the methods shown, if there are at least four, and a method that lacks over a fifth of its sites isn't shown. Any groups are by the metals about the defect's anion at the start.", "film's_making": "The film is modelled by 7 cubic, periodic and stoichiometric cells of 156 atoms, with no surface and no hydrogen of their own. A learned potential cooled each from a melt, at 10 K/ps from 1,900 to 700 K, at no pressure. 1 more of this film's cells was dropped for beginning to crystallise. r²SCAN relaxed the cells to zero pressure, though a cube keeps a shear stress of about 1 GPa, and aged them: it put a vacancy (neutral, and +2) or a proton at each O, or a hydride beside each metal atom, relaxed, undid that and relaxed again, and kept any form that was over 0.04 eV lower with no O–O or metal–metal bond. A wider search can still find lower ones. A sputtered or ALD film isn't made so, and its structure may differ.", "known_errors": {"hops": "At 14 sites of seven such defects in two compositions, r²SCAN's search was repeated with about twice the starts and paths. Two, of F and Cl in an O's place, found lower starts and hadn't ended. Of the others' 14 lowest barriers, eight stayed within 0.05 eV, and six fell, by 3 to 23%, so a lower hop is often missed. Converged again in cells four times as large, in r²SCAN at the lower cutoff, 13 barriers moved by 0.06 eV (root mean square; 4% of their mean), and one of them by about 20%. Another, which moves 26 atoms, didn't converge there. At the same structures, 94 r²SCAN barriers, none of them O₂'s, differed in VASP by 0.05 eV (root mean square; 4% of their mean), and the oxide ion's by 9%. Against the RPA at the same structures, 131 barriers of F, Cl, N₂ and the oxide ion differed by 8% in r²SCAN, 4% in HSE06, 5% in DD-PBE0 and 14% in HISS (root mean squares, over their mean of 1.3 eV). These defects' prefactors weren't tested, and nor was the harmonic approximation."}, "lab_check": {"hops": "We know of no measured barrier or rate that is surely this defect's, so these values are unchecked."}, "density_g/cm³": 6.17, "sites": "7 in 7 cells, each an O that was chosen at random, apart from its cell's others", "of_which_are_in_a_lower_form_of_their_cell,_to_which_the_defect_led,_and_needn't_be_typical": 1, "sites_at_which_a_hop_was_found,_by_charge": {"−1": 7}, "the barrier of the lowest hop found at charge −1 (Cl moves to another place), in eV": {"sites": 6, "mean": {"r²SCAN": 1.04, "HSE06": 1.01, "DD-PBE0": 1.02, "HISS": 0.99, "HSE06, relaxed": 1.01}, "standard_deviation": {"r²SCAN": 0.21, "HSE06": 0.22, "DD-PBE0": 0.22, "HISS": 0.24, "HSE06, relaxed": 0.22}, "least": {"r²SCAN": 0.71, "HSE06": 0.66, "DD-PBE0": 0.66, "HISS": 0.59, "HSE06, relaxed": 0.66}, "most": {"r²SCAN": 1.25, "HSE06": 1.21, "DD-PBE0": 1.21, "HISS": 1.27, "HSE06, relaxed": 1.21}}, "log10 of the rate per second of the lowest hop found at charge −1 (Cl moves to another place), at 100 °C": {"sites": 6, "mean": {"r²SCAN": -1.9, "HSE06": -1.4, "DD-PBE0": -1.5, "HISS": -1.1, "HSE06, relaxed": -1.4}, "standard_deviation": {"r²SCAN": 3.1, "HSE06": 3.0, "DD-PBE0": 3.0, "HISS": 3.1, "HSE06, relaxed": 3.0}}, "log10 of the rate per second of the lowest hop found at charge −1 (Cl moves to another place), at 250 °C": {"sites": 6, "mean": {"r²SCAN": 2.1, "HSE06": 2.5, "DD-PBE0": 2.5, "HISS": 2.8, "HSE06, relaxed": 2.5}, "standard_deviation": {"r²SCAN": 2.3, "HSE06": 2.2, "DD-PBE0": 2.2, "HISS": 2.3, "HSE06, relaxed": 2.2}}, "log10 of the rate per second of the lowest hop found at charge −1 (Cl moves to another place), at 400 °C": {"sites": 6, "mean": {"r²SCAN": 4.4, "HSE06": 4.7, "DD-PBE0": 4.7, "HISS": 4.9, "HSE06, relaxed": 4.7}, "standard_deviation": {"r²SCAN": 1.9, "HSE06": 1.8, "DD-PBE0": 1.8, "HISS": 1.8, "HSE06, relaxed": 1.8}}}